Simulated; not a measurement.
{"series": "Local modes of O_i in bixbyite Y₂O₃, by charge", "what_changes": "the charge", "about": "These values are gathered from the members' own records, and the series may have further members that aren't given here. A pair of members is compared in the methods that have both. The methods disagree on it if two put it in opposite orders, each by more than any stated margin, and it's otherwise too close to tell if one is within that margin. Signs are counted likewise. A percentage is null where the mean size is within the margin. Agreement between methods doesn't show that they're right.", "quantities": [{"quantity": "the harmonic wavenumber of the highest local vibrational mode of the defect's light atoms and their neighbours, in cm⁻¹", "methods_and_checks": ["Plane-wave PAW DFT in VASP, by finite displacements, in cells of 64 to 224 sites. Each method relaxes the defect itself, on one fixed lattice. A mode counts as local only outside the host's phonon bands, so a defect with none may still vibrate faster than one whose mode lies in a gap between them. Another method's value is for the mode that is highest in r²SCAN, though it may not be that method's own highest. It's r²SCAN's value times their ratio, which may be from a smaller cell or fewer k-points. A small v is a vacancy. For modes of heavier atoms, r²SCAN passed a check against 45 measured lines in semiconductors, with none in an oxide. It found no mode for one. Its harmonic values of the rest were 2.0% off on average and 9% at worst, and its changes between defects in one host were 8% off, with the right sign in 269 of the 270 that were over 3%. HSE06 was about 2% off, and PBEsol and RPBE 3 to 4% too low."], "members": [{"member": "0", "note": "In r²SCAN it lies 49% above the host's phonon bands. The light atom with the largest share is O (40%), which is nearest to O at 1.48 Å and Y at 2.21 Å.", "r²SCAN": 922.0, "HSE06": 1011.0, "PBEsol": 909.0, "RPBE": 879.0}, {"member": "+1", "note": "In r²SCAN it lies 71% above the host's phonon bands. The light atom with the largest share is O (50%), which is nearest to O at 1.35 Å and Y at 2.28 Å.", "r²SCAN": 1056.0, "HSE06": 1273.0, "PBEsol": 1012.0, "RPBE": 973.0}, {"member": "+2", "note": "In r²SCAN it lies 40% above the host's phonon bands. The light atom with the largest share is O (54%), which is nearest to O at 1.47 Å and O at 1.47 Å.", "r²SCAN": 868.0, "HSE06": 969.0, "PBEsol": 853.0, "RPBE": 816.0}], "agreement": {"margin": 10.0, "all methods": {"on_each_member's_sign": {"agree": 3, "disagree": 0}, "on_each_pair's_order": {"agree": 3, "disagree": 0}}, "HSE06 against r²SCAN": {"on_each_member's_sign": {"agree": 3, "disagree": 0}, "on_each_pair's_order": {"agree": 3, "disagree": 0}, "mean_difference": 136.0, "mean_absolute_difference_as_percent_of_the_mean_size": 14.3, "mean_absolute_difference_in_changes_between_members_as_percent_of_their_mean_size": 68.1}, "PBEsol against r²SCAN": {"on_each_member's_sign": {"agree": 3, "disagree": 0}, "on_each_pair's_order": {"agree": 3, "disagree": 0}, "mean_difference": -24.0, "mean_absolute_difference_as_percent_of_the_mean_size": 2.5, "mean_absolute_difference_in_changes_between_members_as_percent_of_their_mean_size": 16.5}, "RPBE against r²SCAN": {"on_each_member's_sign": {"agree": 3, "disagree": 0}, "on_each_pair's_order": {"agree": 3, "disagree": 0}, "mean_difference": -59.3, "mean_absolute_difference_as_percent_of_the_mean_size": 6.3, "mean_absolute_difference_in_changes_between_members_as_percent_of_their_mean_size": 21.3}}}]}